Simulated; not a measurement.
{"material": "P6₃/mmc Nb₄AlC₃(0001) on P-3m1 Mg₃Sb₂(10-11)", "family": "metals on semiconductors and insulators", "design": {"substrate": "Mg3Sb2", "film": "Nb4AlC3", "fit": 1}, "method": "One abrupt interface between two stoichiometric slabs in vacuum, at 0 K, with the film strained to the substrate. Indices are on the axes of each space group's standard setting. Each crystal was relaxed beforehand in r²SCAN+rVV10 in VASP. The learned potential PET-MAD ranked its faces and endings, and with D3 chose the arrangement, and but for magnetic metals and some other magnets set the film's thinning and inner displacements and each slab's far face, which DFT holds as they are. r²SCAN+rVV10 in our DFT code (PAW, 480 eV, dipole correction) relaxed up to 6 Å on each side of the interface, and the same atoms of each slab alone, for up to three pairs of endings. The values are those of the pair with the highest work of separation less the cost of its two cuts, which is the potential's less what the bare slabs gain in DFT. Band edges are those of the unstrained bulk crystals in HSE06, plus any spin–orbit shift from r²SCAN in VASP, lined up by the atoms' potentials in each slab's middle, and followed to the interface along any field there.", "check_against_measurements": {"summary": "The barriers were compared with published measurements on 249 pairs, whatever face was measured and with a pair's two barriers related by its measured gap, and were 0.45 eV off for electrons and 0.53 for holes (root mean square), with the largest misses on wide gaps. Their differences between two substrates under one metal beat predicting none, though for electrons only narrowly without the gaps of over 5 eV, but those between two metals on one substrate didn't: they were 0.44 eV off against 0.38, though 70% of those measured at 0.2 eV or more had the right sign. The works were compared with those of 62 pairs, mostly from liquid drops on ceramics or glass and then raised by 28% (the median by which the solid metals' calculated surface energies exceed their liquids' measured surface tensions), and were 0.76 J/m² too high on average, most of all on nitrides, SiC and diamond, and their differences were worse than predicting none (1.04 against 0.54 J/m²). The dipole is unchecked. Where two metals' barriers were calculated to differ by 0.65 eV or more, the measured difference was typically a third of that, so a ranking of metals is the calculation's, and may not hold in real contacts. The 25 electron barriers that were calculated at 0.6 eV or less, with 1.5 eV or more for holes, were 0.5 eV too low on average. About a fifth of the library was added after this comparison: most of its magnets, ordered alloys and semimetals, every crystal of over 24 atoms, and those with Pr, Nd or a noble gas. Eleven electron barriers with those metals, seven of them Cr's, were then 0.77 eV off, or 0.43 without Cr on BN, which was 2.2 eV too low. Three more were stopped unfinished.", "properties": {"electron barrier": {"bar": "missed, with an error in a change of substrate of 0.63 eV, against a bar of 0.40 and 1.31 for predicting no change", "least_change_taken_as_resolved": "0.65 eV"}, "hole barrier": {"bar": "missed, with an error in a change of substrate of 0.80 eV, against a bar of 0.40 and 1.71 for predicting no change", "least_change_taken_as_resolved": "0.8 eV"}}, "failed": {"a barrier's change between two metals on one substrate": "an error of 0.44 eV, against a bar of 0.40 and 0.38 for predicting no change", "work of separation": "an error in a change of 1.04 J/m², against a bar of 0.45 and 0.54 for predicting no change"}}, "known_limit": "Against measurements of liquid metals on crystals with a gap, this method's works of separation did worse than predicting no change. They are those of ideal, clean faces, and can be many times the measured ones, above all on diamond, SiC and nitrides.", "warnings": ["Nothing tests how far the two crystals would react in time, or whether this interface could be grown. Other faces, endings or oxygen contents can give very different values."], "caution": "Some of these results are doubtful; see the notes after them.", "substrate": {"formula": "Mg3Sb2", "space_group": "P-3m1", "lattice_lengths_A": [4.559, 4.559, 7.203], "face": "(10-11)", "cells_in_the_ending": 1, "outer_planes_before_relaxing": "Mg, Sb at 0.7 Å, Mg at 1.0 Å, Sb at 1.4 Å", "on_the_relaxed_bare_face": "each element's outermost atom lies at a depth of 0.0 Å for Mg and 0.4 Å for Sb", "hse06_gap_eV": 0.52, "r2scan_rvv10_gap_without_spin_orbit_coupling_eV": 0.54, "spin_orbit_coupling_included": true, "bare_ionisation_energy_eV": 3.74, "bare_electron_affinity_eV": 3.22}, "film": {"formula": "Nb4AlC3", "space_group": "P6_3/mmc", "lattice_lengths_A": [3.135, 3.135, 24.262], "face": "(0001)", "cells_in_the_ending": 1, "outer_planes_before_relaxing": "Nb, C at 1.2 Å, Nb at 2.5 Å", "on_the_relaxed_bare_face": "each element's outermost atom lies at a depth of 0.0 Å for Nb, 1.1 Å for C and 9.7 Å for Al", "note": "The lattice lengths are the unstrained crystal's, and the bare levels the strained film's.", "bare_work_function_eV": 4.59}, "fit": "13 cells of Nb₄AlC₃(0001) on 3 of Mg₃Sb₂(10-11), with [4-510] along [2-1-1-3], in 112.3 Å² and 209 atoms; the film is strained by +3.8% and −2.2% in the plane and −0.4% along its normal", "values": {"electron_barrier_eV": -0.21, "hole_barrier_eV": 0.73, "work_of_separation_J_per_m2": 2.12, "shortest_distance_across_A": 2.8, "interface_dipole_eV": 1.58}, "standard_errors": {"electron_barrier_eV": 0.21, "hole_barrier_eV": 0.21, "interface_dipole_eV": 0.21}, "definitions": {"electron_barrier_eV": "The substrate's conduction edge less the Fermi level.", "hole_barrier_eV": "The Fermi level less the substrate's valence edge.", "work_of_separation_J_per_m2": "The energy to part the interface into two relaxed slabs, with the film still strained.", "shortest_distance_across_A": "The shortest distance between an atom of the substrate and one of the film.", "interface_dipole_eV": "How far joining raises the film's levels against the substrate's, from where a common vacuum level puts them.", "standard_errors": "Rough allowances for tied endings, a field in a slab, charge in r²SCAN's bands or a semimetal's gap on the k-mesh. They aren't statistical, and leave out the method's own error."}, "search": ["the learned potential PET-MAD, with D3's dispersion, relaxed 32 placings of 2 pairs of endings, and has a work of separation of 2.47 J/m² for this one", "Mg₃Sb₂ ends, before relaxing and in one cell of its face, in Mg, Sb at 0.7 Å, Mg at 1.0 Å, Sb at 1.4 Å", "Nb₄AlC₃ ends, before relaxing and in one cell of its face, in Nb, C at 1.2 Å, Nb at 2.5 Å"], "other_endings": ["in the same DFT with Nb₄AlC₃ ending in Al, Nb at 2.3 Å, which ranks 1.00 J/m² behind: electron barrier −0.10 eV, hole barrier 0.62 eV, dipole +1.23 eV and work of separation 1.18 J/m², with a bare work function of 4.34 eV for Nb₄AlC₃ and Al–Sb nearest across (its joined cell's furthest atom, of Al, moved 0.87 Å; less sure, for charge in r²SCAN's own bands and a negative barrier)"], "bonding": "shortest distance across 2.80 Å (Nb–Sb, the film's atom first); contacts within 1.17 times their covalent radii and 0.7 Å of both atoms' shortest: Nb–Sb 15.1 per nm² at 2.80–3.41 Å, Nb–Mg 14.2 per nm² at 2.87–3.55 Å", "structure": {"cell_A": [[2.28, 8.214, 0.0], [-13.677, 0.0, 0.0], [0.0, 0.0, 48.0]], "symbols": "Mg Sb Mg Sb Mg Mg Sb Mg Sb Mg Mg Sb Mg Sb Mg Mg Sb Mg Sb Mg Mg Sb Mg Sb Mg Mg Sb Mg Sb Mg Mg Sb Mg Sb Mg Mg Sb Mg Sb Mg Mg Sb Mg Sb Mg Mg Sb Mg Sb Mg Mg Sb Mg Sb Mg Mg Sb Mg Sb Mg Mg Sb Mg Sb Mg Mg Sb Mg Sb Mg Mg Sb Mg Sb Mg Mg Sb Mg Sb Mg Mg Sb Mg Sb Mg Mg Sb Mg Sb Mg Mg Sb Mg Sb Mg Mg Sb Mg Sb Mg Mg Sb Mg Sb Mg Al Nb C Nb C Nb C Nb Al Nb C Nb C Nb C Nb Al Nb C Nb C Nb C Nb Al Nb C Nb C Nb C Nb Al Nb C Nb C Nb C Nb Al Nb C Nb C Nb C Nb Al Nb C Nb C Nb C Nb Al Nb C Nb C Nb C Nb Al Nb C Nb C Nb C Nb Al Nb C Nb C Nb C Nb Al Nb C Nb C Nb C Nb Al Nb C Nb C Nb C Nb Al Nb C Nb C Nb C Nb", "substrate_atoms": 105, "positions_from_the_learned_potential_A": [[-9.12, 1.53, 7.03], [-6.84, 3.07, 7.4], [-9.12, 5.12, 8.08], [-6.84, 7.11, 8.04], [-6.84, 0.37, 8.88], [-6.84, 3.33, 10.23], [-9.12, 4.88, 10.95], [-6.83, 7.0, 11.16], [-6.84, 0.79, 11.66], [-9.12, 2.31, 12.33], [-9.12, 5.25, 13.72], [-6.84, 6.77, 14.39], [-6.84, 0.62, 14.76], [-9.12, 2.69, 15.12], [-6.84, 4.21, 15.79], [-6.84, 7.15, 17.18], [-6.84, 0.45, 17.85], [-9.12, 2.52, 18.22], [-6.84, 4.59, 18.58], [-9.12, 6.1, 19.26], [-6.84, 0.84, 20.64], [-9.12, 2.35, 21.31], [-6.84, 4.42, 21.68], [-9.12, 6.49, 22.05], [-6.84, 8.0, 22.72], [-9.12, 2.73, 24.1], [-6.85, 4.25, 24.91], [-9.12, 6.31, 24.95], [-9.11, 0.12, 25.6], [-6.83, 1.68, 26.19], [-6.79, 4.9, 27.66], [-9.09, 6.37, 28.72], [-9.06, 0.28, 28.63], [-6.51, 2.22, 28.94], [-9.15, 3.49, 28.99], [-4.56, 1.53, 7.03], [-2.28, 3.07, 7.4], [-4.56, 5.12, 8.08], [-2.28, 7.11, 8.04], [-2.28, 0.37, 8.88], [-2.28, 3.33, 10.23], [-4.56, 4.88, 10.95], [-2.28, 7.0, 11.16], [-2.28, 0.79, 11.66], [-4.56, 2.31, 12.33], [-4.56, 5.25, 13.72], [-2.28, 6.77, 14.39], [-2.28, 0.62, 14.76], [-4.56, 2.69, 15.12], [-2.28, 4.21, 15.79], [-2.28, 7.15, 17.18], [-2.28, 0.45, 17.85], [-4.56, 2.52, 18.22], [-2.28, 4.59, 18.58], [-4.56, 6.1, 19.26], [-2.28, 0.84, 20.64], [-4.56, 2.35, 21.31], [-2.28, 4.42, 21.68], [-4.56, 6.49, 22.05], [-2.28, 8.0, 22.72], [-4.56, 2.73, 24.1], [-2.29, 4.17, 24.8], [-4.7, 6.36, 24.87], [-4.58, 0.01, 25.57], [-2.28, 1.62, 26.08], [-2.33, 5.67, 27.08], [-4.68, 6.38, 28.69], [-2.42, 8.17, 28.64], [-2.3, 1.4, 28.87], [-3.95, 3.67, 28.81], [-0.0, 1.53, 7.03], [-11.4, 3.07, 7.4], [-0.0, 5.12, 8.08], [-11.4, 7.11, 8.04], [-11.4, 0.37, 8.88], [-11.4, 3.33, 10.23], [-0.0, 4.88, 10.95], [-11.39, 7.0, 11.16], [-11.4, 0.79, 11.66], [0.0, 2.31, 12.33], [-0.0, 5.25, 13.72], [-11.4, 6.77, 14.39], [-11.4, 0.62, 14.76], [-0.0, 2.69, 15.12], [-11.4, 4.21, 15.79], [-11.4, 7.15, 17.18], [-11.4, 0.45, 17.85], [0.0, 2.52, 18.22], [-11.4, 4.59, 18.58], [0.0, 6.1, 19.26], [-11.4, 0.84, 20.64], [0.0, 2.35, 21.31], [-11.4, 4.42, 21.68], [-0.0, 6.49, 22.05], [-11.4, 8.0, 22.72], [-0.0, 2.73, 24.1], [-11.39, 4.26, 24.95], [0.12, 6.32, 24.88], [-13.66, 0.07, 25.51], [-11.4, 1.66, 26.11], [-11.44, 4.88, 27.75], [-0.07, 6.11, 28.76], [-11.36, 8.08, 28.4], [-11.68, 2.03, 28.86], [-0.55, 3.41, 28.79], [-1.97, 4.32, 40.97], [-2.98, 5.82, 38.77], [-3.8, 4.14, 37.61], [-1.99, 4.37, 36.31], [-2.98, 5.86, 34.99], [-3.8, 4.22, 33.68], [-2.0, 4.47, 32.38], [-3.01, 5.95, 31.12], [-4.6, 2.42, 40.97], [-5.61, 3.92, 38.77], [-6.43, 2.25, 37.61], [-4.62, 2.47, 36.31], [-5.62, 3.97, 34.99], [-6.43, 2.31, 33.69], [-4.63, 2.57, 32.38], [-5.64, 4.03, 31.16], [-10.21, 4.95, 40.97], [-11.22, 6.45, 38.77], [-12.04, 4.77, 37.61], [-10.23, 5.0, 36.31], [-11.22, 6.5, 34.97], [-12.04, 4.84, 33.67], [-10.24, 5.09, 32.36], [-11.23, 6.51, 31.09], [0.84, 3.05, 40.97], [-0.18, 4.55, 38.77], [-1.0, 2.88, 37.61], [0.81, 3.1, 36.31], [-0.18, 4.59, 34.99], [-1.0, 2.92, 33.66], [0.79, 3.14, 32.36], [-0.19, 4.69, 31.3], [-1.79, 1.16, 40.97], [-2.81, 2.66, 38.77], [-3.63, 0.98, 37.61], [-1.82, 1.21, 36.31], [-2.81, 2.7, 34.99], [-3.61, 1.05, 33.65], [-1.81, 1.25, 32.33], [-2.78, 2.8, 31.27], [-2.14, 7.48, 40.97], [-5.44, 0.76, 38.77], [-3.98, 7.3, 37.61], [-2.17, 7.52, 36.31], [-5.43, 0.8, 34.99], [-3.97, 7.34, 33.65], [-2.17, 7.58, 32.37], [-5.46, 0.9, 31.3], [-7.4, 3.69, 40.97], [-8.42, 5.18, 38.77], [-9.24, 3.51, 37.61], [-7.43, 3.73, 36.31], [-8.42, 5.24, 34.97], [-9.25, 3.56, 33.67], [-7.42, 3.77, 32.39], [-8.43, 5.24, 31.26], [-10.03, 1.79, 40.97], [-11.05, 3.29, 38.77], [-11.87, 1.62, 37.61], [-10.06, 1.84, 36.31], [-11.06, 3.31, 34.97], [-11.89, 1.63, 33.62], [-10.09, 1.87, 32.34], [-11.06, 3.4, 31.25], [-10.39, 8.11, 40.97], [-0.0, 1.39, 38.77], [1.46, 7.93, 37.61], [-10.41, 8.16, 36.31], [-0.0, 1.43, 34.98], [1.47, 7.99, 33.6], [-10.43, 8.19, 32.24], [-0.03, 1.51, 31.07], [0.66, 6.21, 40.97], [-0.35, 7.71, 38.77], [-1.17, 6.04, 37.61], [0.64, 6.26, 36.31], [-0.33, 7.77, 34.98], [-1.16, 6.11, 33.67], [0.66, 6.36, 32.33], [-0.42, 7.82, 31.13], [-7.23, 0.53, 40.97], [-8.24, 2.02, 38.77], [-9.06, 0.35, 37.61], [-7.25, 0.57, 36.31], [-8.25, 2.06, 34.99], [-9.1, 0.4, 33.66], [-7.26, 0.61, 32.41], [-8.24, 2.09, 31.26], [-7.58, 6.85, 40.97], [-10.87, 0.13, 38.77], [-9.41, 6.67, 37.61], [-7.6, 6.89, 36.31], [-10.89, 0.17, 34.99], [-9.42, 6.74, 33.63], [-7.61, 6.96, 32.34], [-10.88, 0.2, 31.09], [-4.77, 5.58, 40.97], [-5.79, 7.08, 38.77], [-6.61, 5.41, 37.61], [-4.8, 5.63, 36.31], [-5.79, 7.13, 34.99], [-6.59, 5.48, 33.65], [-4.77, 5.68, 32.33], [-5.79, 7.18, 31.24]], "relaxed_positions_A": [[-9.12, 1.53, 7.03], [-6.84, 3.07, 7.4], [-9.12, 5.12, 8.08], [-6.84, 7.11, 8.04], [-6.84, 0.37, 8.88], [-6.84, 3.33, 10.23], [-9.12, 4.88, 10.95], [-6.83, 7.0, 11.16], [-6.84, 0.79, 11.66], [-9.12, 2.31, 12.33], [-9.12, 5.25, 13.72], [-6.84, 6.77, 14.39], [-6.84, 0.62, 14.76], [-9.12, 2.69, 15.12], [-6.84, 4.21, 15.79], [-6.84, 7.15, 17.18], [-6.84, 0.45, 17.85], [-9.12, 2.52, 18.22], [-6.84, 4.59, 18.58], [-9.12, 6.1, 19.26], [-6.84, 0.84, 20.64], [-9.12, 2.35, 21.31], [-6.84, 4.42, 21.68], [-9.12, 6.49, 22.05], [-6.84, 8.0, 22.72], [-9.12, 2.73, 24.1], [-6.85, 4.24, 24.94], [-9.08, 6.31, 25.06], [-9.08, 0.15, 25.57], [-6.78, 1.67, 26.24], [-6.7, 4.9, 27.76], [-9.09, 6.26, 28.68], [-9.11, 0.21, 28.69], [-6.47, 2.23, 29.0], [-9.15, 3.43, 28.98], [-4.56, 1.53, 7.03], [-2.28, 3.07, 7.4], [-4.56, 5.12, 8.08], [-2.28, 7.11, 8.04], [-2.28, 0.37, 8.88], [-2.28, 3.33, 10.23], [-4.56, 4.88, 10.95], [-2.28, 7.0, 11.16], [-2.28, 0.79, 11.66], [-4.56, 2.31, 12.33], [-4.56, 5.25, 13.72], [-2.28, 6.77, 14.39], [-2.28, 0.62, 14.76], [-4.56, 2.69, 15.12], [-2.28, 4.21, 15.79], [-2.28, 7.15, 17.18], [-2.28, 0.45, 17.85], [-4.56, 2.52, 18.22], [-2.28, 4.59, 18.58], [-4.56, 6.1, 19.26], [-2.28, 0.84, 20.64], [-4.56, 2.35, 21.31], [-2.28, 4.42, 21.68], [-4.56, 6.49, 22.05], [-2.28, 8.0, 22.72], [-4.56, 2.73, 24.1], [-2.3, 4.25, 24.67], [-4.68, 6.34, 24.98], [-4.47, 0.1, 25.55], [-2.23, 1.8, 26.21], [-2.22, 5.6, 27.08], [-4.55, 6.47, 28.63], [-2.32, 8.16, 28.64], [-2.24, 1.38, 28.99], [-3.86, 3.76, 28.91], [-0.0, 1.53, 7.03], [-11.4, 3.07, 7.4], [-0.0, 5.12, 8.08], [-11.4, 7.11, 8.04], [-11.4, 0.37, 8.88], [-11.4, 3.33, 10.23], [-0.0, 4.88, 10.95], [-11.39, 7.0, 11.16], [-11.4, 0.79, 11.66], [0.0, 2.31, 12.33], [0.0, 5.25, 13.72], [-11.4, 6.77, 14.39], [-11.4, 0.62, 14.76], [0.0, 2.69, 15.12], [-11.4, 4.21, 15.79], [-11.4, 7.15, 17.18], [-11.4, 0.45, 17.85], [0.0, 2.52, 18.22], [-11.4, 4.59, 18.58], [0.0, 6.1, 19.26], [-11.4, 0.84, 20.64], [0.0, 2.35, 21.31], [-11.4, 4.42, 21.68], [0.0, 6.49, 22.05], [-11.4, 8.0, 22.72], [0.0, 2.73, 24.1], [-11.41, 4.26, 24.87], [0.13, 6.37, 24.91], [-13.65, 0.12, 25.51], [-11.38, 1.7, 26.15], [-11.4, 4.81, 27.68], [0.04, 6.1, 28.84], [-11.31, 8.04, 28.45], [-11.64, 1.99, 28.91], [-0.52, 3.42, 28.75], [-1.98, 4.29, 41.07], [-2.99, 5.79, 38.87], [-3.81, 4.12, 37.71], [-2.0, 4.34, 36.41], [-2.99, 5.83, 35.09], [-3.82, 4.17, 33.77], [-2.01, 4.4, 32.48], [-3.03, 5.87, 31.27], [-4.61, 2.39, 41.07], [-5.62, 3.89, 38.87], [-6.44, 2.22, 37.71], [-4.63, 2.44, 36.41], [-5.63, 3.94, 35.09], [-6.45, 2.26, 33.79], [-4.65, 2.49, 32.48], [-5.65, 3.94, 31.31], [-10.22, 4.92, 41.07], [-11.23, 6.42, 38.87], [-12.05, 4.75, 37.71], [-10.24, 4.97, 36.41], [-11.23, 6.46, 35.08], [-12.04, 4.8, 33.76], [-10.24, 5.03, 32.45], [-11.24, 6.48, 31.23], [0.83, 3.03, 41.07], [-0.18, 4.52, 38.87], [-1.0, 2.85, 37.71], [0.81, 3.07, 36.41], [-0.19, 4.57, 35.09], [-1.0, 2.89, 33.75], [0.79, 3.11, 32.45], [-0.21, 4.64, 31.37], [-1.8, 1.13, 41.07], [-2.81, 2.63, 38.87], [-3.63, 0.96, 37.71], [-1.82, 1.18, 36.41], [-2.82, 2.67, 35.09], [-3.65, 1.0, 33.76], [-1.82, 1.2, 32.46], [-2.81, 2.73, 31.38], [-2.15, 7.45, 41.07], [-5.44, 0.73, 38.87], [-3.98, 7.27, 37.71], [-2.17, 7.5, 36.41], [-5.45, 0.77, 35.09], [-4.0, 7.31, 33.76], [-2.19, 7.53, 32.47], [-5.47, 0.83, 31.36], [-7.41, 3.66, 41.07], [-8.42, 5.16, 38.87], [-9.24, 3.48, 37.71], [-7.43, 3.71, 36.41], [-8.43, 5.2, 35.08], [-9.25, 3.52, 33.76], [-7.44, 3.74, 32.48], [-8.45, 5.22, 31.32], [-10.04, 1.76, 41.07], [-11.05, 3.26, 38.87], [-11.87, 1.59, 37.71], [-10.06, 1.81, 36.41], [-11.07, 3.29, 35.08], [-11.88, 1.62, 33.74], [-10.08, 1.84, 32.43], [-11.07, 3.34, 31.34], [-10.39, 8.08, 41.07], [-0.01, 1.36, 38.87], [1.45, 7.91, 37.71], [-10.42, 8.13, 36.41], [-0.01, 1.4, 35.08], [1.45, 7.95, 33.72], [-10.44, 8.16, 32.4], [-0.03, 1.46, 31.21], [0.65, 6.19, 41.07], [-0.36, 7.68, 38.87], [-1.18, 6.01, 37.71], [0.63, 6.23, 36.41], [-0.35, 7.73, 35.08], [-1.18, 6.06, 33.76], [0.65, 6.31, 32.45], [-0.4, 7.76, 31.26], [-7.24, 0.5, 41.07], [-8.25, 2.0, 38.87], [-9.07, 0.32, 37.71], [-7.26, 0.55, 36.41], [-8.26, 2.03, 35.09], [-9.09, 0.36, 33.74], [-7.27, 0.56, 32.48], [-8.22, 2.06, 31.33], [-7.59, 6.82, 41.07], [-10.88, 0.1, 38.87], [-9.42, 6.64, 37.71], [-7.61, 6.87, 36.41], [-10.89, 0.14, 35.08], [-9.43, 6.68, 33.73], [-7.61, 6.91, 32.42], [-10.9, 0.19, 31.24], [-4.78, 5.55, 41.07], [-5.79, 7.05, 38.87], [-6.61, 5.38, 37.71], [-4.8, 5.6, 36.41], [-5.8, 7.09, 35.09], [-6.61, 5.43, 33.75], [-4.8, 5.63, 32.44], [-5.79, 7.12, 31.3]], "largest_force_eV_per_A": 0.063}, "notes_on_the_results": {"warnings": ["The Fermi level has reached r²SCAN's own conduction band, whose carriers hold it back, so the barriers are less sure. The edges are read just behind the relaxed atoms.", "A negative barrier's size isn't reliable, since the edges were corrected after the charge had settled, and the k-mesh misses the band's extremum. It means that there is little or no barrier, and that the other is about the gap."]}, "run_times": ["structure search with the learned potential PET-MAD and D3 (209 atoms): 303 s on 16 vCPUs (AMD EPYC).", "r²SCAN+rVV10 potentials and edges of a bulk crystal in our DFT code (5 atoms): 9 s on 16 vCPUs (AMD EPYC).", "HSE06 band edges of a bulk crystal in our DFT code (5 atoms): 8 s on 16 vCPUs (AMD EPYC).", "r²SCAN+rVV10 relaxation of a slab in our DFT code, 5 runs (104 to 209 atoms): 118 to 1,642 s each on 16 vCPUs (AMD EPYC, Intel Xeon).", "r²SCAN+rVV10 single point of a slab in our DFT code, 2 runs (209 atoms): 634 to 806 s each on 60 vCPUs (Intel Xeon).", "r²SCAN+rVV10 single point of a slab in our DFT code, 3 runs (104 to 105 atoms): 35 to 246 s each on 16 vCPUs (AMD EPYC, Intel Xeon)."]}